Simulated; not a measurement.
{"property": "segregation of a dopant, solute or vacancy to a planar fault", "host": "CdSe", "host_structure": "wurtzite", "fault": "I2 stacking fault on (0 0 0 1)", "guest": "Be on a site of Cd, neutral", "series": ["Guests on sites of Cd at the I2 stacking fault on (0 0 0 1) in wurtzite CdSe"], "definition": "A segregation energy is that of the cell with the guest at a site, less that with it at the reference, 13.7 Å from the fault's middle. A negative one means that the fault binds the guest. The record is for this charge alone, which needn't be the stable one.", "method": "r²SCAN in VASP 6.6.1, with plane waves and PAW, in a fixed periodic cell of 192 sites, in which the faults lie 28 Å apart and the guest 15.1 Å from its images. The learned potential PET-MAD, which knows no charge, relaxed 20 starts, with the guest or its neighbours pushed off each site. r²SCAN relaxed every atom, from each ideal site, shaken and without symmetry. It took the PAW files Se, Cd and Be, and our own optimiser moved the atoms. Any Bader charges are critic2's, on VASP's grid, and any moments are within the PAW spheres. The plane waves had a cutoff of 350 eV, with Gaussian smearing of 0.01 eV, and energies are taken to zero width. The k-mesh was 2×2×1, shifted off Γ. Each final structure was run with and without spin, unless it had closed shells and a gap of over 0.4 eV, and the lower state kept. HSE06 and PBEsol repeated the main sites as single points on r²SCAN's structures, at 350 and 350 eV. The structures were scaled by 0.992 for PBEsol, which brings the pure host to that functional's own volume. HSE06 began from r²SCAN's spin, at the one k-point (¼, ¼, ¼) and with a coarser grid for the orbitals, and its energies add r²SCAN's change from those to its own mesh and grid. There is no spin–orbit coupling, and no vibration or temperature. Neighbours are listed out to 3.24 Å, or to 1.22 times the nearest one's distance if that is more. The clean fault's and the perfect crystal's values are from smaller cells, with their own meshes and cutoffs.", "known_errors": "No segregation energy has been checked against a measurement. Wider or longer cells moved ten guests' energies by 0.003 eV (3%) on average, and at most by 0.019. A search with about three times the starts, and harder shakes, changed one of 32 cases drawn at random by over 0.01 eV: an interstitial H, by 0.08. None of those guests had a lone pair. Any checks and tests that are quoted were made in another program, our DFT code, on like cells. On 33 cases in semiconductors, the two programs' segregation energies differed on average by 0.005 eV (2%) in r²SCAN and 0.004 (2%) in HSE06, and at most by 0.04 of 1.5 eV.", "segregation_energy_on_the_site_nearest_the_fault's_middle_eV": {"r2SCAN": -0.009, "HSE06": -0.008, "PBEsol": -0.009}, "agreement": "Every method is within 0.01 of zero.", "lowest_site_near_the_fault": {"height_ang": -3.11, "segregation_energy_eV": {"r2SCAN": -0.019, "HSE06": -0.014, "PBEsol": -0.019}}, "sites": [{"height_ang": 0.44, "segregation_energy_eV": {"r2SCAN": -0.009, "HSE06": -0.008, "PBEsol": -0.009}, "r2SCAN": {"without_the_guest": {"stacking": "cubic", "neighbours_ang": "4 Se at 2.660"}, "neighbours_ang": "1 Se at 2.304, 3 Se at 2.312", "move_off_the_site_ang": 0.01, "bader_charge_e": 1.6, "gap_on_a_mesh_that_misses_the_band_edges_eV": 1.76}}, {"height_ang": -3.11, "segregation_energy_eV": {"r2SCAN": -0.019, "HSE06": -0.014, "PBEsol": -0.019}, "r2SCAN": {"without_the_guest": {"stacking": "cubic", "neighbours_ang": "3 Se at 2.658, 1 Se at 2.663"}, "neighbours_ang": "1 Se at 2.302, 3 Se at 2.309", "move_off_the_site_ang": 0.01, "bader_charge_e": 1.6, "gap_on_a_mesh_that_misses_the_band_edges_eV": 1.77}}, {"height_ang": 3.98, "segregation_energy_eV": {"r2SCAN": 0.007}, "r2SCAN": {"without_the_guest": {"stacking": "hexagonal", "neighbours_ang": "4 Se at 2.662"}, "neighbours_ang": "4 Se at 2.312", "move_off_the_site_ang": 0.01, "bader_charge_e": 1.6, "gap_on_a_mesh_that_misses_the_band_edges_eV": 1.76}}, {"height_ang": 11.07, "segregation_energy_eV": {"r2SCAN": 0.0}, "r2SCAN": {"without_the_guest": {"stacking": "hexagonal", "neighbours_ang": "4 Se at 2.661"}, "neighbours_ang": "4 Se at 2.311", "move_off_the_site_ang": 0.01, "bader_charge_e": 1.6, "gap_on_a_mesh_that_misses_the_band_edges_eV": 1.75}}, {"height_ang": -13.74, "role": "the reference", "stands_at_eV": 0.0, "r2SCAN": {"without_the_guest": {"stacking": "hexagonal", "neighbours_ang": "4 Se at 2.661"}, "neighbours_ang": "4 Se at 2.311", "move_off_the_site_ang": 0.01, "bader_charge_e": 1.6, "gap_on_a_mesh_that_misses_the_band_edges_eV": 1.76}}], "change_in_the_fault's_energy_for_each_percent_of_those_sites_mJ_per_m2": {"about": "It's an estimate for dilute guests spread at random, with no segregation. One part sums the energies on the 3 atomic planes of Cd nearest the fault, and is uncertain by about 0.1, from the reference alone. The other is from the fault's own stress, as each per cent changes the lattice by −0.169%, taken as alike along all axes.", "r2SCAN": -0.3, "its_parts": {"from_the_sites": -0.2, "from_the_lattice": -0.1}}, "relaxation_volume_at_the_reference_from_the_cell's_pressure_r2SCAN_ang3": -29.4, "clean_fault_r2SCAN": {"energy_mJ_per_m2": 1.7, "expansion_along_the_normal_ang": 0.0, "volume_for_each_site_ang3": 29.0}, "perfect_crystal_r2SCAN": {"space_group": "P6_3mc (186)", "unstrained_cell_to_which_the_indices_refer": {"a_ang": 4.347, "b_ang": 4.347, "c_ang": 7.089, "alpha": 90.0, "beta": 90.0, "gamma": 120.0}, "bulk_modulus_at_fixed_shape_and_sites_GPa": 52, "unstrained_gap_on_its_own_denser_mesh_eV": 1.08}, "structures_r2SCAN": {"about": "The atoms are those nearest the guest, in Å from it, with z along the fault's normal.", "cell_ang": [[13.04, -7.529, 0.0], [0.0, 15.057, 0.0], [-2.173, -1.255, 28.355]], "at_a_height_of_0.44_ang": ["Be 0.000 0.000 0.000", "Se -0.004 -0.002 2.304", "Se -1.890 -1.089 -0.763", "Se -0.003 2.182 -0.765", "Se 1.889 -1.092 -0.765", "Cd 2.109 1.217 3.431", "Cd -2.116 1.220 3.433", "Cd -0.002 -2.444 3.433", "Cd -2.112 -1.217 -3.439", "Cd 2.109 -1.217 -3.442", "Cd -0.002 2.438 -3.442", "Cd 2.118 3.664 -0.016", "Cd 4.232 0.004 -0.016", "Cd 2.112 -3.669 -0.017", "Cd -2.116 -3.668 -0.016", "Cd -2.122 3.665 -0.016", "Cd -4.237 0.004 -0.015"], "at_the_reference": ["Be 0.000 0.000 0.000", "Se 1.887 1.090 -0.766", "Se 0.001 -2.179 -0.767", "Se -1.886 1.091 -0.767", "Se 0.000 0.004 2.313", "Cd 0.000 -2.434 3.442", "Cd 2.112 1.218 -3.442", "Cd 2.111 1.222 3.441", "Cd 0.001 -2.438 -3.442", "Cd -2.111 1.222 3.442", "Cd -2.111 1.219 -3.442", "Cd -2.125 -3.658 -0.014", "Cd -4.230 -0.010 -0.014", "Cd 2.127 -3.658 -0.013", "Cd 4.232 -0.011 -0.014", "Cd -2.105 3.672 -0.014", "Cd 2.106 3.672 -0.014", "Se 0.000 0.000 -4.476"]}, "run_times": ["r²SCAN relaxation of the perfect crystal, in VASP (4 atoms): 225 s on 16 vCPUs (AMD EPYC).", "r²SCAN relaxation of a fault, with single points of it and of the perfect crystal, in VASP (16 atoms): 248 s on 32 vCPUs (AMD EPYC).", "a search of a guest's sites and forms on the learned potential PET-MAD (192 atoms): 53 s on 16 vCPUs (Intel Xeon).", "r²SCAN runs of the wide cell without a guest, in VASP, 2 runs (192 atoms): 1,679 to 6,526 s each on 32 vCPUs (AMD EPYC).", "r²SCAN relaxation and single point of a guest at one site, in VASP, 5 runs (192 atoms): 5,661 to 7,897 s each on 32 vCPUs (AMD EPYC).", "HSE06 single points on r²SCAN's structures, in VASP, 3 runs (192 atoms): 8,065 to 8,802 s each on 32 vCPUs (AMD EPYC, Intel Xeon).", "PBEsol search for the perfect crystal's volume, in VASP (4 atoms): 29 s on 16 vCPUs (Intel Xeon).", "PBEsol single points on r²SCAN's structures, in VASP, 3 runs (192 atoms): 742 to 1,087 s each on 32 vCPUs (AMD EPYC)."]}